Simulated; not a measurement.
{"formula": "Cs4Ga2S5", "space_group": "P-1", "property": "orbital make-up of the electronic states", "method": {"name": "r²SCAN+rVV10, with Löwdin's projections of the states", "program": "our DFT code", "known_error": "In our tests on 61 crystals, our DFT code and VASP agreed within 0.05 eV on a centre and 1 point on a share nine times in ten, but another choice of orbitals often changes a share by 10 to 60% of itself, and typically moves a centre by 0.1 eV, or by 0.3 for an early metal's d and 0.7 for a metal's p."}, "notes": ["Our DFT code projects the states on free atoms' orbitals, made orthogonal by Löwdin's method, and our own script averages over energy, so counts and shares are approximate.", "A shell's centre is the mean energy of the middle 80% of its filled states, over all its element's atoms, and its marks are the means around their 10% and 90% points. Its count includes its share of the bonds, so a formally empty shell has one too.", "Energies are from the valence-band top, and states are counted down to −17 eV. A shell may have gaps between its marks, so its centre is a mean and needn't be a level. Weight in a distant band can pull a mark far out, and the centre too.", "The shares of the highest filled and the lowest empty state are means over any states that are degenerate with them. Those within 0.3 eV can differ, since a flatter band nearby can outweigh that state.", "The empty d shell of Cs isn't projected on, so the other atoms' shares take in part of that weight.", "These states are calculated without spin–orbit coupling, which would split Cs 5p.", "The remaining notes are on the crystal's structure and ground state.", "The gap in r²SCAN+rVV10 is typically 20 to 30% too narrow, by our tests."], "caution": "Some of these results are doubtful; see the notes after them.", "values": {"filled_shells": {"Cs 5p": {"electrons_per_atom": 5.9, "centre_eV": -7.81, "lower_mark_eV": -8.3, "upper_mark_eV": -7.5}, "Ga 4s": {"electrons_per_atom": 0.9, "centre_eV": -6.94, "lower_mark_eV": -12.9, "upper_mark_eV": -4.4}, "Ga 4p": {"electrons_per_atom": 1.7, "centre_eV": null, "lower_mark_eV": null, "upper_mark_eV": -1.6}, "S 3p": {"electrons_per_atom": 5.0, "centre_eV": -1.34, "lower_mark_eV": -4.2, "upper_mark_eV": -0.2}}, "shares_within_0.3_eV_of_the_valence_band_top_percent": {"S 3p": 94, "the rest": 5}, "shares_within_0.3_eV_of_the_conduction_band_bottom_percent": {"Ga 4s": 30, "S 3p": 24, "Ga 4p": 6, "the rest": 40}, "shares_of_the_highest_filled_state_percent": {"S 3p": 96, "the rest": 4}, "shares_of_the_lowest_empty_state_percent": {"Ga 4s": 10, "S 3p": 9, "Ga 4p": 1, "the rest": 80}}, "structure": {"cell": {"a": 7.558, "b": 9.06, "c": 10.751, "alpha": 76.5, "beta": 86.84, "gamma": 80.36}, "sites": [["Cs", "2i", 0.0472, 0.1104, 0.2481], ["Cs", "2i", 0.213, 0.576, 0.3704], ["Cs", "2i", 0.4211, 0.8221, 0.592], ["Cs", "2i", 0.4116, 0.7914, 0.995], ["Ga", "2i", 0.0945, 0.4126, 0.9019], ["Ga", "2i", 0.2732, 0.2204, 0.7099], ["S", "2i", 0.0968, 0.1637, 0.8982], ["S", "2i", 0.1458, 0.1921, 0.5361], ["S", "2i", 0.1948, 0.4561, 0.0862], ["S", "2i", 0.2617, 0.4827, 0.7218], ["S", "2i", 0.4488, 0.9096, 0.2638]], "relaxed_in": "r²SCAN+rVV10", "starting_structure": "a guess, made by putting other elements into another crystal's structure, and relaxing or resizing it with learned potentials"}, "ground_state": {"method": "r²SCAN+rVV10", "program": "our DFT code", "energy_above_hull_meV_per_atom": 0, "magnetic_order": "none"}, "notes_on_the_results": {"notes": ["Part of Ga 4p lies far down, among the s bands, which pull its lower mark down to −12.0 eV, and can pull its centre too, which comes out at −5.69 eV, so neither is given as a value.", "The highest energy at which Cs 5p holds most of the states is −7.42 eV, and the next band begins 1.75 eV above that.", "The rest of the states lies in shells that aren't named, such as most elements' outer s, or in no orbital, as between the atoms. At the conduction-band bottom it is so large that the named shells are a poor description. Most metals' empty p shells aren't projected on, so their neighbours' counts and shares take in part of that weight."]}, "run_times": {"this_property": ["Our DFT code, r²SCAN+rVV10 single point with density of states (22 atoms, 36 k-points, 336-point k-mesh for the density of states): 2.8 min on 16 vCPUs (Intel Xeon)."]}}